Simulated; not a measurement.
{"reaction": "WH2Cp2 + Al(C2H5)3 → WH(C2H5)Cp2 + AlH(C2H5)2", "what": "Exchange of ligands in the gas: H on W changes places with C2H5 on the Al of Al(C2H5)3.", "abbreviations": {"Cp": "cyclopentadienyl, C5H5"}, "about": "One reaction of two uncharged molecules in the gas. The first is a precursor for atomic layer or chemical vapour deposition, a fragment of one or the product of its earlier exchanges, and the other a co-reactant, etchant, by-product or radical that it may meet. Such reactions run where doses overlap, and are only analogues of those on a surface. The reaction was listed by rule, so the same pair may react faster in another way, and its molecules may never have been made. Each is taken as a monomer, though some, such as BH3 and many of Al's, dimerise. Formulas show which atoms are joined, and no multiple bonds.", "method": {"program": "PySCF 2.15.1, in Gaussian basis sets with density fitting. Elements beyond Kr have scalar-relativistic core potentials, and lighter ones no relativity.", "search": "The learned potential OrbMol-v2 searched each molecule's shapes, conformers and spins. It sought the path from random guesses with the bonds half made, and by drawing the free molecules together, and followed each saddle down on both sides. Isomers of one complex are taken to interconvert freely.", "structures": "The lowest few forms of each molecule and the lowest path's saddles were relaxed in ωB97X-D3(BJ), in def2-TZVP with def2-SVP on C and H. So were that path's intermediates, and the reactants' complex and the deepest one where the potential binds them by over 34 kJ/mol, in one whole spin. That functional also gave the harmonic vibrations (by finite differences), the dipoles, the Mayer bond orders and the Hirshfeld charges, whose free atoms are spherical, spin-restricted Hartree–Fock ones.", "energies": "Single points on those structures in def2-TZVPD, with no counterpoise correction. ωB97M-V is the main method, and each molecule has the spin that is lowest in it. Open shells are unrestricted, and so is a singlet saddle, pair's complex or molecule with a partly filled d shell, where ωB97X-D3(BJ) finds that lower. Those states were tested for stability only in that functional, from which the others start. The d⁰ molecules of Cr, Ru and Os were tested too, unless a doubt says otherwise, but are taken as open shells only where all four functionals prefer that by 8 kJ/mol or more, since exact exchange favours it. Other singlet molecules are restricted and untested. r²SCAN has no exact exchange, and usually puts barriers too low. Spin–orbit coupling is left out, but for the levels of free O, OH and halogen atoms, which are from separate first-order PBE0 runs in our DFT code.", "thermal_terms": "Ideal gases at 1 bar, of rigid rotors with unscaled harmonic vibrations, each in one conformer. The entropy of modes under about 100 cm⁻¹ is damped by Grimme's formula. All the methods share these terms.", "rates": "Transition-state theory from the free reactants over each saddle, with Eckart's tunnelling. That is in series with their meeting, as hard spheres 5 Å across, and with the products' parting, by detailed balance with such a meeting (or for a single product, with its falling apart at kT/h). They're forward rates, in the limit of high pressure, with any complex in a steady state. An error of 10 kJ/mol changes one eightfold at 300 °C. The shared entropies' error can be tenfold too, and isn't in the spread."}, "known_errors": ["Against measurements on small molecules, ωB97M-V missed three of our five marks. Its reaction enthalpies are off by 7 kJ/mol on average (8%) in 27 cases with no transition metal, which passed, and by 20 (24%) in 14 with one, which missed. Its 16 rates of abstraction are off threefold on average, which passed. Its 12 other rates are off twentyfold, and their changes between like cases by 106%, which missed. The worst are its only two of transition metals: Ti(NMe2)4 with NH3 is ten million times too slow, for no known reason, and Fe(CO)4 with H2, which changes spin, 20,000 times too fast. Its 20 activation energies are off by 7 kJ/mol (42%), which missed. In that order CCSD(T), which lacks that Ti case, is off by 6%, 16%, elevenfold, eightfold and 21%. Four more cases have no calculated rate. Nearly all the rates are of silanes and germanes, and none is of Mo, W, Ru, Rh or Ir, nor of an exchange between centres, a silylation, an addition to an oxo or a transfer of O.", "In 47 random cases with a rate, most of them small, a separate search from other random starts gave one over ten times higher in 1 (2%), by 300,000 times, and over ten times lower in 2.", "DFT refines only the potential's lowest saddle for a stage, unless that fails. "], "molecules": {"WH2Cp2": {"spin": "singlet", "reacting_bonds": ["W–H 1.70 Å, order 0.90"], "charges_e": ["W +0.17"], "dipole_D": 1.55, "symmetry_number": 2}, "Al(C2H5)3": {"spin": "singlet", "reacting_bonds": ["Al–C 1.96 Å, order 1.03"], "charges_e": ["Al +0.57"], "dipole_D": 0.0, "symmetry_number": 3}, "WH(C2H5)Cp2": {"spin": "singlet", "reacting_bonds": ["W–C 2.24 Å, order 0.96"], "charges_e": ["W +0.26"], "dipole_D": 1.84, "symmetry_number": 1}, "AlH(C2H5)2": {"spin": "singlet", "reacting_bonds": ["Al–H 1.60 Å, order 0.95"], "charges_e": ["Al +0.54"], "dipole_D": 0.71, "symmetry_number": 1}}, "reaction_enthalpy_at_298_K_kJ_mol": {"ωB97M-V": 62.2, "PW6B95-D3(BJ)": 59.6, "PBE0-D3(BJ)": 66.1, "r²SCAN-D4": 64.7, "range": "6.5 kJ/mol, 10% of their mean size", "signs": "agree"}, "of_which_zero_point_kJ_mol": 1.3, "reaction_entropy_at_298_K_J_mol_K": -5.7, "ωB97M-V_reaction_free_energy_at_1_bar_kJ_mol": {"100 °C": 63.9, "200 °C": 63.6, "300 °C": 63.3, "400 °C": 62.8}, "paths": [{"whole_spin": "singlet", "tries": 272, "path": "The lowest found. A lower one may exist.", "stages": [{"saddle_between": "the reactants' complex and the products' complex, by descents in DFT", "imaginary_mode_cm-1": "497i", "enthalpy_over_the_free_reactants_at_298_K_kJ_mol": {"ωB97M-V": 146.9, "PW6B95-D3(BJ)": 127.1, "PBE0-D3(BJ)": 141.9, "r²SCAN-D4": 139.2, "range": "19.8 kJ/mol, 14% of their mean size", "signs": "agree"}, "of_which_zero_point_kJ_mol": 5.5, "entropy_at_298_K_J_mol_K": -206.1, "parting": ["W–H 2.52 Å, order 0.24", "Al–C 2.08 Å, order 0.74"], "forming": ["W–C 2.99 Å, order 0.32", "Al–H 1.62 Å, order 0.68"], "other_bonds_between_the_two": ["W–Al 3.20 Å, order 0.26"], "charge_on_the_first_reactants_atoms_e": 0.38, "structure_Å": "W 0.00 0.00 0.00; C -0.67 1.60 -1.59; H -0.89 2.63 -1.28; C -1.60 0.54 -1.57; H -2.66 0.62 -1.32; C -0.88 -0.65 -1.93; H -1.32 -1.63 -2.10; C 0.50 -0.31 -2.14; H 1.29 -0.96 -2.51; C 0.61 1.11 -1.94; H 1.52 1.70 -2.03; C 1.13 -1.10 1.70; H 2.11 -0.80 2.07; C -0.12 -0.70 2.24; H -0.25 0.04 3.03; C -1.17 -1.30 1.50; H -2.23 -1.17 1.68; C -0.55 -2.10 0.48; H -1.08 -2.76 -0.21; C 0.88 -1.96 0.58; H 1.63 -2.50 0.01; H 1.61 0.43 0.04; H -1.89 1.22 1.13; Al -1.10 2.54 1.62; C -1.21 2.71 3.60; H -2.28 2.76 3.86; H -0.83 1.82 4.14; C -0.50 3.97 4.14; H -0.64 4.11 5.23; H -0.87 4.88 3.65; H 0.59 3.93 3.96; C 0.94 2.57 1.22; H 0.72 3.63 1.46; H 1.36 2.65 0.21; C 2.00 2.10 2.22; H 2.60 1.28 1.81; H 2.70 2.91 2.48; H 1.55 1.75 3.17; C -1.84 4.11 0.61; H -1.83 4.97 1.31; H -1.19 4.43 -0.22; C -3.27 3.90 0.10; H -3.70 4.80 -0.39; H -3.33 3.08 -0.64; H -3.96 3.62 0.92"}], "lowest_complexes_found": [{"what": "the reactants' complex", "enthalpy_over_the_free_reactants_at_298_K_kJ_mol": {"ωB97M-V": -83.5, "PW6B95-D3(BJ)": -90.3, "PBE0-D3(BJ)": -83.1, "r²SCAN-D4": -75.2, "range": "15.1 kJ/mol, 18% of their mean size", "signs": "agree"}, "entropy_at_298_K_J_mol_K": -197.1, "parting": ["W–H 1.70 Å, order 0.75", "Al–C 1.99 Å, order 1.00"], "forming": ["W–C 4.05 Å, order 0.00", "Al–H 1.98 Å, order 0.16"], "other_bonds_between_the_two": ["W–Al 3.03 Å, order 0.33", "H–Al 2.23 Å, order 0.15"], "charge_on_the_first_reactants_atoms_e": 0.38}]}], "rates": {"°C": [100, 200, 300, 400], "log10_rate_constant_cm3_per_molecule_and_s": {"ωB97M-V": [-37.7, -33.1, -30.1, -28.0], "PW6B95-D3(BJ)": [-34.9, -30.9, -28.3, -26.4], "PBE0-D3(BJ)": [-37.0, -32.6, -29.7, -27.6], "r²SCAN-D4": [-36.6, -32.3, -29.4, -27.4], "range": [2.8, 2.2, 1.8, 1.6]}, "ωB97M-V_log10_chance_per_collision": [-28.0, -23.6, -20.6, -18.5], "ωB97M-V_limited_at_300_°C_by": "a saddle", "ωB97M-V_tunnelling_factor_at_the_highest_saddle": [1.2, 1.1, 1.1, 1.1]}, "run_times": ["search over shapes, conformers and spins, with the learned potential OrbMol-v2, 3 runs (16 to 23 atoms): 45 to 240 s each on 4 vCPUs (AMD EPYC).", "ωB97X-D3(BJ) relaxations and vibrations, and single points in four functionals, in PySCF, 3 runs (22 to 29 atoms): 856 to 5,016 s each on 8 vCPUs (AMD EPYC, Intel Xeon).", "search over shapes, conformers and spins, with the learned potential OrbMol-v2 (29 atoms): 302 s on 16 vCPUs (AMD EPYC).", "ωB97X-D3(BJ) relaxations and vibrations, and single points in four functionals, in PySCF (16 atoms): 481 s on 4 vCPUs (Intel Xeon).", "search for a reaction's path, with the learned potential OrbMol-v2 (45 atoms): 4,626 s on 16 vCPUs (AMD EPYC).", "ωB97X-D3(BJ) saddle search and vibrations, and single points in four functionals, in PySCF (45 atoms): 26,219 s on 32 vCPUs (Intel Xeon).", "ωB97X-D3(BJ) relaxation of a complex, its vibrations, and single points in four functionals, in PySCF (45 atoms): 8,297 s on 32 vCPUs (AMD EPYC).", "search for a reaction's path, with the learned potential OrbMol-v2 (45 atoms): 4,185 s on 32 vCPUs (AMD EPYC)."]}